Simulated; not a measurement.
{"series": "Selective deposition: MoO₂Cl₂ [dichlorodioxomolybdenum] on a layer of each inhibitor on bare amorphous HfO₂", "what_changes": "the inhibitor", "about": "These values are gathered from the members' own records, and the series may have further members that aren't given here. A pair of members is compared in the methods that have both. The methods disagree on it if two put it in opposite orders, each by more than any stated margin, and it's otherwise too close to tell if one is within that margin. Signs are counted likewise. A percentage is null where the mean size is within the margin. Agreement between methods doesn't show that they're right.", "quantities": [{"quantity": "the whole precursor's adsorption energy on the full layer, in eV", "methods_and_checks": ["Plane-wave PAW DFT on slabs in the DFT code. Learned potentials proposed the structures, r²SCAN+rVV10 converged them, and any other method is a single point on those. Energies have no zero-point terms. Each member has the fastest of its searched reactions, by transition-state theory at 250 °C and 10 Pa, so the sort can change along the series. A product can fall back until its by-product leaves, or until a further step uses it up, which is assumed to take a second. An H atom that splits off an arriving molecule on a metal is assumed not to return. The layer is one packing in a small periodic cell, on an ideal slab, and a missing molecule repeats in every cell. A real layer has a range of gaps, and boundaries and dirt, and can spread aside to make room. A co-reactant can also change it, as by hydrolysing a silane's remaining ligands. So these numbers don't say whether a real film grows. No barrier in a layer has been checked against a measurement. Forty cases on layers were searched again, from another seed and with twice the effort. In r²SCAN+rVV10, 76 bound states moved by 0.06 eV on average (5% of the binding), and three were lower by 0.2 to 0.9 eV. 126 reactions' tops moved by 0.15 eV (13% of their mean distance from the gas's level): 12 were lower by 0.2 to 1.3 eV, and 14 higher by 0.2 to 1.0. So the fastest rate at 250 °C moved over a hundredfold on 17 of 75 faces. Both searches share their potentials and their rules for sites, and can miss the same path. These are calculated steps on ideal slabs, and no forecast of whether or where a film grows, even where the methods agree. A rule that we built on such steps called 22 of 50 published cases of selective deposition rightly (44%), where always saying “no selectivity” gets 25."], "members": [{"member": "BuSH [butanethiol]", "r²SCAN+rVV10": -2.51, "rev-vdW-DF2": -2.09, "optB88-vdW": -2.28, "HSE06-D3(BJ)": -2.63}, {"member": "SiMe₃(NMe₂) [(dimethylamino)trimethylsilane]", "r²SCAN+rVV10": -1.62, "rev-vdW-DF2": -1.27, "optB88-vdW": -1.49, "HSE06-D3(BJ)": -1.78}, {"member": "aniline", "r²SCAN+rVV10": -1.64, "rev-vdW-DF2": -1.32, "optB88-vdW": -1.52, "HSE06-D3(BJ)": -1.83}], "agreement": {"margin": 0.1, "all methods": {"on_each_member's_sign": {"agree": 3, "disagree": 0}, "on_each_pair's_order": {"agree": 2, "disagree": 0, "too_close_to_tell": 1}}, "rev-vdW-DF2 against r²SCAN+rVV10": {"on_each_member's_sign": {"agree": 3, "disagree": 0}, "on_each_pair's_order": {"agree": 2, "disagree": 0, "too_close_to_tell": 1}, "mean_difference": 0.363, "mean_absolute_difference_as_percent_of_the_mean_size": 18.9, "mean_absolute_difference_in_changes_between_members_as_percent_of_their_mean_size": 11.2}, "optB88-vdW against r²SCAN+rVV10": {"on_each_member's_sign": {"agree": 3, "disagree": 0}, "on_each_pair's_order": {"agree": 2, "disagree": 0, "too_close_to_tell": 1}, "mean_difference": 0.16, "mean_absolute_difference_as_percent_of_the_mean_size": 8.3, "mean_absolute_difference_in_changes_between_members_as_percent_of_their_mean_size": 12.4}, "HSE06-D3(BJ) against r²SCAN+rVV10": {"on_each_member's_sign": {"agree": 3, "disagree": 0}, "on_each_pair's_order": {"agree": 2, "disagree": 0, "too_close_to_tell": 1}, "mean_difference": -0.157, "mean_absolute_difference_as_percent_of_the_mean_size": 8.1, "mean_absolute_difference_in_changes_between_members_as_percent_of_their_mean_size": 7.9}}}, {"quantity": "the energy of the fastest reaction's top on the full layer, from the reactants, in eV"}]}